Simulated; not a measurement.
{"series": "The size of Mn on a site of Hf in crystals with a gap, at the charge -2", "what_changes": "the host", "about": "These values are gathered from the members' own records, and the series may have further members that aren't given here. A pair of members is compared in the methods that have both. The methods disagree on it if two put it in opposite orders, each by more than any stated margin, and it's otherwise too close to tell if one is within that margin. Signs are counted likewise. A percentage is null where the mean size is within the margin. Agreement between methods doesn't show that they're right.", "quantities": [{"quantity": "the relaxation volume with the Fermi level tied to the valence band's edge, in Å³", "methods_and_checks": ["Plane-wave PAW DFT, from supercells' stresses, with each method on its own lattice. Against measurements, and as a share of their mean size, HSE06 missed the volumes of 12 dopants in Si, Ge, GaAs and diamond by 20% on average, the pressure shifts of 16 levels in Si, Ge, GaAs and InP by 19%, and the traceless dipoles of 6 defects in Si and diamond by 26%, with every clear sign right. Most of those levels' shifts are largely the band's own. No other host was checked, and so no oxide or nitride."], "members": [{"member": "monoclinic HfO2", "HSE06": 4.3, "DD-r²SCAN": 5.6, "r²SCAN": 5.0}, {"member": "polar Hf0.5Zr0.5O2 with its cations ordered", "HSE06": 4.6, "DD-r²SCAN": 4.7, "r²SCAN": 4.4}, {"member": "zircon-type HfSiO4", "HSE06": 6.0, "DD-r²SCAN": 5.6, "r²SCAN": 5.6}], "agreement": {"margin": 0.7, "all methods": {"on_each_member's_sign": {"agree": 3, "disagree": 0}, "on_each_pair's_order": {"agree": 1, "disagree": 0, "too_close_to_tell": 2}}, "DD-r²SCAN against HSE06": {"on_each_member's_sign": {"agree": 3, "disagree": 0}, "on_each_pair's_order": {"agree": 1, "disagree": 0, "too_close_to_tell": 2}, "mean_difference": 0.333, "mean_absolute_difference_as_percent_of_the_mean_size": 12.1, "mean_absolute_difference_in_changes_between_members_as_percent_of_their_mean_size": 100.0}, "r²SCAN against HSE06": {"on_each_member's_sign": {"agree": 3, "disagree": 0}, "on_each_pair's_order": {"agree": 1, "disagree": 0, "too_close_to_tell": 2}, "mean_difference": 0.0333, "mean_absolute_difference_as_percent_of_the_mean_size": 8.7, "mean_absolute_difference_in_changes_between_members_as_percent_of_their_mean_size": 64.7}}}]}